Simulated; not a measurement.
{"series": "Ordered monolayers: R–C≡CH → RCC* + ½ H₂; bare Ru(0001); 3.17 molecules per nm²", "what_changes": "the tail", "about": "These values are gathered from the members' own records, and the series may have further members that aren't given here. A pair of members is compared in the methods that have both. The methods disagree on it if two put it in opposite orders, each by more than any stated margin, and it's otherwise too close to tell if one is within that margin. Signs are counted likewise. A percentage is null where the mean size is within the margin. Agreement between methods doesn't show that they're right.", "quantities": [{"quantity": "the energy of the equation, per molecule, in eV", "methods_and_checks": ["Plane-wave PAW DFT in VASP 6.6.1, at 0 K with no vibrations. rev-vdW-DF2 relaxed the structures, and r²SCAN+rVV10, optB88-vdW and BEEF-vdW are single points on those. These calculations missed our marks against measured monolayers, as their changes of work function are off by 69 to 87%, mostly too negative, and their energies are unchecked. A second, harder search of 55 random layers found a packing over 0.1 eV lower for 3 of them, by up to 0.3 eV (16%). It moved their changes of work function, which depend strongly on the packing, by about 0.14 eV (12%) on average, and by up to 1.6 eV."], "members": [{"member": "R = phenyl", "note": "A ring has leant over, and binds the metal through its own carbons, so its values are unlike an upright layer's, which in BEEF-vdW is often the lower.", "rev-vdW-DF2": -3.11, "r²SCAN+rVV10": -3.38, "optB88-vdW": -2.82, "BEEF-vdW": -2.04}, {"member": "R = 1H,1H,2H,2H-perfluorodecyl", "rev-vdW-DF2": -3.26, "r²SCAN+rVV10": -3.63, "optB88-vdW": -3.49, "BEEF-vdW": -2.88}], "agreement": {"margin": 0.1, "all methods": {"on_each_member's_sign": {"agree": 2, "disagree": 0}, "on_each_pair's_order": {"agree": 1, "disagree": 0}}, "r²SCAN+rVV10 against rev-vdW-DF2": {"on_each_member's_sign": {"agree": 2, "disagree": 0}, "on_each_pair's_order": {"agree": 1, "disagree": 0}, "mean_difference": -0.32, "mean_absolute_difference_as_percent_of_the_mean_size": 10.0, "mean_absolute_difference_in_changes_between_members_as_percent_of_their_mean_size": 66.7}, "optB88-vdW against rev-vdW-DF2": {"on_each_member's_sign": {"agree": 2, "disagree": 0}, "on_each_pair's_order": {"agree": 1, "disagree": 0}, "mean_difference": 0.03, "mean_absolute_difference_as_percent_of_the_mean_size": 8.2, "mean_absolute_difference_in_changes_between_members_as_percent_of_their_mean_size": 346.7}, "BEEF-vdW against rev-vdW-DF2": {"on_each_member's_sign": {"agree": 2, "disagree": 0}, "on_each_pair's_order": {"agree": 1, "disagree": 0}, "mean_difference": 0.725, "mean_absolute_difference_as_percent_of_the_mean_size": 22.8, "mean_absolute_difference_in_changes_between_members_as_percent_of_their_mean_size": 460.0}}}, {"quantity": "the change of work function, in eV", "methods_and_checks": ["Plane-wave PAW DFT in VASP 6.6.1, at 0 K with no vibrations. rev-vdW-DF2 relaxed the structures, and r²SCAN+rVV10, optB88-vdW and BEEF-vdW are single points on those. These calculations missed our marks against measured monolayers, as their changes of work function are off by 69 to 87%, mostly too negative, and their energies are unchecked. A second, harder search of 55 random layers found a packing over 0.1 eV lower for 3 of them, by up to 0.3 eV (16%). It moved their changes of work function, which depend strongly on the packing, by about 0.14 eV (12%) on average, and by up to 1.6 eV."], "members": [{"member": "R = phenyl", "note": "A ring has leant over, and binds the metal through its own carbons, so its values are unlike an upright layer's, which in BEEF-vdW is often the lower.", "rev-vdW-DF2": -1.47, "r²SCAN+rVV10": -1.46, "optB88-vdW": -1.43, "BEEF-vdW": -1.29}, {"member": "R = 1H,1H,2H,2H-perfluorodecyl", "rev-vdW-DF2": 0.32, "r²SCAN+rVV10": 0.33, "optB88-vdW": 0.36, "BEEF-vdW": 0.48}], "agreement": {"margin": 0.3, "all methods": {"on_each_member's_sign": {"agree": 2, "disagree": 0}, "on_each_pair's_order": {"agree": 1, "disagree": 0}}, "r²SCAN+rVV10 against rev-vdW-DF2": {"on_each_member's_sign": {"agree": 2, "disagree": 0}, "on_each_pair's_order": {"agree": 1, "disagree": 0}, "mean_difference": 0.01, "mean_absolute_difference_as_percent_of_the_mean_size": 1.1, "mean_absolute_difference_in_changes_between_members_as_percent_of_their_mean_size": 0.0}, "optB88-vdW against rev-vdW-DF2": {"on_each_member's_sign": {"agree": 2, "disagree": 0}, "on_each_pair's_order": {"agree": 1, "disagree": 0}, "mean_difference": 0.04, "mean_absolute_difference_as_percent_of_the_mean_size": 4.5, "mean_absolute_difference_in_changes_between_members_as_percent_of_their_mean_size": 0.0}, "BEEF-vdW against rev-vdW-DF2": {"on_each_member's_sign": {"agree": 2, "disagree": 0}, "on_each_pair's_order": {"agree": 1, "disagree": 0}, "mean_difference": 0.17, "mean_absolute_difference_as_percent_of_the_mean_size": 19.0, "mean_absolute_difference_in_changes_between_members_as_percent_of_their_mean_size": 1.1}}}]}